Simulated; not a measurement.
{"formula": "Tl2Ba4O6(CO3)", "space_group": "Cm", "property": "effective masses", "method": {"name": "r²SCAN without spin–orbit coupling or phonons, as the bare bands' conductivity masses, averaged over each edge's carriers at 300 K", "program": "The DFT code and BoltzTraP2 26.3.1", "known_error": "In our tests against HSE06 with spin–orbit coupling, r²SCAN's mean masses were 8% off for the electrons of 12 semiconductors and 13% off for the holes of nine, which were mostly too light."}, "notes": ["A carrier's mass is the harmonic mean over directions.", "The distance to the next band is the least at one k-point, among the states within 0.1 eV of the edge.", "Coordinates of k are in the reciprocal axes of the conventional cell.", "The remaining notes are on the crystal's structure and ground state.", "The gap in r²SCAN is typically 20 to 30% too narrow, by our tests."], "caution": "The crystal's structure or ground state is in some doubt; see the notes after the results.", "values": {"electron_mass_mₑ": 0.69, "electron_masses_by_direction_mₑ": {"at 11° from a": 0.63, "at 11° from the normal to the ab plane": 0.66, "along b": 0.8}, "electron_density_of_states_mass_mₑ": 0.67, "effective_density_of_conduction_states_at_300_K_per_cm3": 1.4e+19, "conduction_bottom_at": "Γ", "distance_to_the_next_conduction_band_eV": 0.98, "hole_mass_mₑ": 3.0, "hole_masses_by_direction_mₑ": {"at 17° from c": 2.1, "at 17° from the normal to the bc plane": 2.2, "along b": 14}, "hole_density_of_states_mass_mₑ": 3.3, "effective_density_of_valence_states_at_300_K_per_cm3": 1.5e+20, "valence_top_at": "zone-boundary point k = (1, 0, −0.5)", "distance_to_the_next_valence_band_eV": 0.15}, "structure": {"cell": {"a": 7.526, "b": 19.303, "c": 5.365, "beta": 134.35}, "sites": [["Tl", "4b", 0, 0.2482, 0], ["Ba", "4b", 0.0263, 0.1122, 0.5547], ["Ba", "4b", 0.0289, 0.3879, 0.5618], ["C", "2a", 0.5743, 0, 0.0665], ["O", "2a", 0.3421, 0, 0.7799], ["O", "2a", 0.6472, 0, 0.3669], ["O", "2a", 0.7393, 0, 0.0528], ["O", "4b", 0.0348, 0.1404, 0.069], ["O", "4b", 0.0364, 0.3548, 0.075], ["O", "4b", 0.0682, 0.2503, 0.6332]], "relaxed_in": "r²SCAN", "starting_structure": "a guess, made by putting other elements into another crystal's structure, and relaxing or resizing it with learned potentials"}, "ground_state": {"method": "r²SCAN", "program": "dft", "energy_above_hull_meV_per_atom": 0, "magnetic_order": "none"}, "notes_on_the_results": {"notes": ["The remaining notes are on the crystal's structure and ground state.", "The crystal's relaxation moved far from the starting structure."]}, "run_times": {"this_property": ["r²SCAN single point with band energies, 5 runs (16 atoms, 36 k-points): from 24 s to 69 s (both of those: bands at 320 k-points) on 16 vCPUs, summing to 3.2 min.", "BoltzTraP2, band interpolation and Boltzmann transport (16 atoms, 3 bands, 581 irreducible k-points): 5 s on 4 vCPUs (Intel Xeon).", "Together these used 52 vCPU-minutes."]}}